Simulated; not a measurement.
{"material": "Cm ScAl₃N₄(010) [wurtzite (11-20)] on Pnma NaMgF₃(010)", "family": "junctions of semiconductors and insulators", "design": {"substrate": "NaMgF3", "film": "ScAl3N4", "fit": 1}, "method": "One abrupt interface between two stoichiometric slabs in vacuum, at 0 K, with the film strained to the substrate. Indices are on the axes of each space group's standard setting. Each crystal was relaxed beforehand in r²SCAN+rVV10 in VASP. The learned potential PET-MAD ranked its faces and endings, and with D3 chose the arrangement, and but for magnetic metals and some other magnets set the film's thinning and inner displacements and each slab's far face, which DFT holds as they are. r²SCAN+rVV10 in our DFT code (PAW, 480 eV, dipole correction) relaxed up to 6 Å on each side of the interface, and the same atoms of each slab alone, for up to three pairs of endings. The values are those of the pair with the highest work of separation less the cost of its two cuts, which is the potential's less what the bare slabs gain in DFT. Band edges are those of the unstrained bulk crystals in HSE06, plus any spin–orbit shift from r²SCAN in VASP, lined up by the atoms' potentials in each slab's middle, and followed to the interface along any field there.", "check_against_measurements": {"summary": "The valence offsets were compared with published measurements on 103 pairs, whatever face was measured, and the conduction offsets on 40, many of them derived from measured gaps. They were 0.91 and 0.93 eV off (root mean square). Half of the valence offsets were within 0.38 eV, but 19 missed by over 1 eV, and the worst by 3.9 eV. Sorted afterwards, those with a face that is said to be made neutral by a partly filled plane, or with a warning of a field, did no better than predicting no change, and those with a gap of over 6 eV were about 1.2 eV off. The work and the dipole are unchecked. About a fifth of the library was added after this comparison: most of its magnets, ordered alloys and semimetals, every crystal of over 24 atoms, and those with Pr, Nd or a noble gas.", "properties": {"valence offset": {"bar": "missed, with a mean error in a change of 0.92 eV, against a bar of 0.35 and 1.76 for predicting no change", "least_change_taken_as_resolved": "0.95 eV"}, "conduction offset": {"bar": "missed, with a mean error in a change of 0.70 eV, against a bar of 0.35 and 1.42 for predicting no change", "least_change_taken_as_resolved": "0.95 eV"}}}, "known_limit": "Our DFT code often warns that a k-mesh, which is shifted off Γ, lacks the crystal's symmetry. For 107 bulk crystals with that warning, the HSE06 gaps were within 0.1 eV of VASP's. Its effect on the slabs is untested.", "warnings": ["ScAl₃N₄ is a small ordered cell, which stands for a crystal whose mixed atoms are usually disordered. Its gap and band edges may differ from a random one's by a few tenths of an eV.", "Nothing tests how far the two crystals would react in time, or whether this interface could be grown. Other faces, endings or oxygen contents can give very different values."], "substrate": {"formula": "NaMgF3", "space_group": "Pnma", "lattice_lengths_A": [5.442, 7.553, 5.269], "face": "(010)", "cells_in_the_ending": 1, "outer_planes_before_relaxing": "F₂, Mg₂ at 0.4 Å, F₂ at 0.8 Å, Na₂F₂ at 2.3 Å", "on_the_relaxed_bare_face": "each element's outermost atom lies at a depth of 0.0 Å for F, 0.4 Å for Mg and 2.2 Å for Na", "hse06_gap_eV": 9.61, "r2scan_rvv10_gap_without_spin_orbit_coupling_eV": 8.16, "spin_orbit_coupling_included": false, "bare_ionisation_energy_eV": 9.77, "bare_electron_affinity_eV": 0.16}, "film": {"formula": "ScAl3N4", "space_group": "Cm", "lattice_lengths_A": [11.554, 3.202, 5.592], "face": "(010)", "cells_in_the_ending": 1, "outer_planes_before_relaxing": "ScAl₃N₄, ScAl₃N₄ at 1.6 Å", "on_the_relaxed_bare_face": "each element's outermost atom lies at a depth of 0.0 Å for Sc, 0.1 Å for N and 0.4 Å for Al", "note": "The lattice lengths are the unstrained crystal's, and the bare levels the strained film's.", "hse06_gap_eV": 5.04, "r2scan_rvv10_gap_without_spin_orbit_coupling_eV": 4.23, "spin_orbit_coupling_included": false, "bare_ionisation_energy_eV": 6.0, "bare_electron_affinity_eV": 0.97}, "fit": "1 cell of ScAl₃N₄(010) on 2 of NaMgF₃(010), with [001] along [100], in 57.3 Å² and 196 atoms; the film is strained by +4.2% and −2.7% in the plane and −0.2% along its normal", "values": {"valence_offset_eV": 4.26, "conduction_offset_eV": -0.31, "work_of_separation_J_per_m2": 1.89, "shortest_distance_across_A": 1.89, "interface_dipole_eV": 0.49, "alignment": "straddling (type I), with the lower conduction edge in ScAl₃N₄ and the higher valence edge in ScAl₃N₄"}, "standard_errors": {}, "definitions": {"valence_offset_eV": "The film's valence edge less the substrate's.", "conduction_offset_eV": "The film's conduction edge less the substrate's.", "work_of_separation_J_per_m2": "The energy to part the interface into two relaxed slabs, with the film still strained.", "shortest_distance_across_A": "The shortest distance between an atom of the substrate and one of the film.", "interface_dipole_eV": "How far joining raises the film's levels against the substrate's, from where a common vacuum level puts them."}, "search": ["the learned potential PET-MAD, with D3's dispersion, relaxed 32 placings of 2 pairs of endings, and has a work of separation of 2.05 J/m² for this one", "NaMgF₃ ends, before relaxing and in one cell of its face, in F₂, Mg₂ at 0.4 Å, F₂ at 0.8 Å, Na₂F₂ at 2.3 Å", "ScAl₃N₄ ends, before relaxing and in one cell of its face, in ScAl₃N₄, ScAl₃N₄ at 1.6 Å", "ScAl₃N₄'s indices are on its ordered cell's axes, and its (010) is the (11-20) face of its parent wurtzite"], "other_endings": ["in the same DFT with NaMgF₃ ending in Na₂F₂, F₂ at 1.5 Å, Mg₂ at 1.9 Å, F₂ at 2.3 Å, which ranks 0.33 J/m² behind: valence offset +5.49 eV, conduction offset +0.92 eV, dipole +2.27 eV and work of separation 1.56 J/m², with a bare ionisation energy of 9.23 eV for NaMgF₃ and Al–F nearest across (its joined cell's furthest atom, of F, moved 0.83 Å)"], "bonding": "shortest distance across 1.89 Å (Al–F, the film's atom first); contacts within 1.17 times their covalent radii and 0.7 Å of both atoms' shortest: Al–F 5.2 per nm² at 1.89–1.97 Å, N–Mg 7.0 per nm² at 2.05–2.09 Å, Sc–F 3.5 per nm² at 2.19–2.35 Å", "structure": {"cell_A": [[0.0, 5.442, 0.0], [-10.538, 0.0, 0.0], [0.0, 0.0, 50.4]], "symbols": "Na Na F F F F Mg Mg F F Na Na F F F F Mg Mg F F Na Na F F F F Mg Mg F F Na Na F F F F Mg Mg F F Na Na F F F F Mg Mg F F Na Na F F F F Mg Mg F F Na Na F F F F Mg Mg F F Na Na F F F F Mg Mg F F Na Na F F F F Mg Mg F F Na Na F F F F Mg Mg F F Sc Al Al Al N N N N Sc Al Al Al N N N N Sc Al Al Al N N N N Sc Al Al Al N N N N Sc Al Al Al N N N N Sc Al Al Al N N N N Sc Al Al Al N N N N Sc Al Al Al N N N N Sc Al Al Al N N N N Sc Al Al Al N N N N Sc Al Al Al N N N N Sc Al Al Al N N N N", "substrate_atoms": 100, "positions_from_the_learned_potential_A": [[-2.57, 0.33, 7.03], [-5.34, 3.05, 7.02], [-2.22, 2.55, 6.85], [-0.41, 5.27, 6.85], [-4.25, 1.64, 8.39], [-3.66, 4.36, 8.4], [-5.26, 0.01, 8.75], [-2.65, 2.73, 8.75], [-1.03, 3.81, 9.13], [-1.6, 1.09, 9.13], [-2.56, 5.14, 10.68], [-0.08, 2.42, 10.68], [-3.13, 2.89, 10.66], [-4.77, 0.17, 10.66], [-1.59, 1.1, 12.18], [-1.05, 3.82, 12.18], [-2.63, 2.72, 12.56], [-5.27, 0.0, 12.56], [-3.68, 4.34, 12.94], [-4.22, 1.62, 12.94], [-2.71, 0.3, 14.45], [-5.19, 3.02, 14.45], [-2.13, 2.55, 14.45], [-0.51, 5.27, 14.45], [-4.22, 1.62, 15.96], [-3.68, 4.34, 15.96], [-5.27, 0.0, 16.34], [-2.63, 2.72, 16.34], [-1.05, 3.82, 16.72], [-1.59, 1.1, 16.72], [-2.56, 5.15, 18.23], [-0.07, 2.43, 18.23], [-3.14, 2.89, 18.23], [-4.76, 0.17, 18.23], [-1.58, 1.09, 19.75], [-1.04, 3.82, 19.77], [-2.63, 2.71, 20.11], [-5.29, 5.44, 20.13], [-3.7, 4.33, 20.49], [-4.21, 1.6, 20.47], [-2.72, 0.31, 21.95], [-5.14, 3.06, 21.89], [-2.11, 2.53, 22.01], [-0.47, 5.31, 22.05], [-4.28, 1.64, 23.31], [-3.72, 4.35, 23.38], [-5.24, 0.04, 23.92], [-2.71, 2.78, 23.87], [-0.94, 3.64, 24.18], [-2.05, 0.73, 24.16], [-7.83, 0.33, 7.03], [-0.07, 3.05, 7.02], [-7.49, 2.55, 6.85], [-5.68, 5.27, 6.85], [-9.51, 1.64, 8.39], [-8.93, 4.36, 8.4], [-10.53, 0.01, 8.75], [-7.92, 2.73, 8.75], [-6.3, 3.81, 9.13], [-6.87, 1.09, 9.13], [-7.83, 5.14, 10.68], [-5.35, 2.42, 10.68], [-8.4, 2.89, 10.66], [-10.04, 0.17, 10.66], [-6.85, 1.1, 12.18], [-6.32, 3.82, 12.18], [-7.9, 2.72, 12.56], [0.0, 0.0, 12.56], [-8.95, 4.34, 12.94], [-9.49, 1.62, 12.94], [-7.98, 0.3, 14.45], [-10.46, 3.02, 14.45], [-7.39, 2.55, 14.45], [-5.78, 5.27, 14.45], [-9.49, 1.62, 15.96], [-8.95, 4.34, 15.96], [0.0, 0.0, 16.34], [-7.9, 2.72, 16.34], [-6.32, 3.82, 16.72], [-6.85, 1.1, 16.72], [-7.83, 5.15, 18.23], [-5.34, 2.43, 18.23], [-8.41, 2.89, 18.23], [-10.03, 0.17, 18.23], [-6.87, 1.09, 19.78], [-6.32, 3.81, 19.75], [-7.9, 2.72, 20.13], [-10.53, 0.0, 20.12], [-8.96, 4.31, 20.55], [-9.46, 1.6, 20.54], [-8.09, 0.31, 22.02], [-10.48, 3.05, 21.97], [-7.34, 2.59, 22.09], [-5.88, 5.22, 22.05], [-9.59, 1.7, 23.52], [-9.06, 4.23, 23.77], [-0.08, 0.04, 23.98], [-7.7, 2.79, 23.97], [-5.79, 3.46, 24.53], [-7.37, 0.62, 24.14], [-4.86, 5.37, 43.55], [-7.3, 3.66, 42.99], [-10.0, 5.08, 43.1], [-2.1, 3.7, 43.04], [-5.53, 3.49, 43.29], [-8.19, 5.23, 43.16], [-0.35, 3.56, 43.44], [-2.92, 5.29, 43.17], [-10.1, 2.55, 41.87], [-2.18, 0.76, 41.73], [-4.84, 2.6, 41.8], [-7.46, 0.77, 41.73], [-0.25, 0.62, 41.74], [-2.83, 2.57, 41.72], [-5.57, 0.85, 41.87], [-7.99, 2.57, 41.68], [-4.8, 5.33, 40.21], [-7.37, 3.46, 40.1], [-10.1, 5.25, 40.14], [-2.18, 3.48, 40.11], [-5.44, 3.37, 40.15], [-8.09, 5.28, 40.13], [-0.28, 3.52, 40.2], [-2.7, 5.31, 40.11], [-10.05, 2.58, 38.56], [-2.09, 0.73, 38.56], [-4.82, 2.53, 38.56], [-7.45, 0.75, 38.56], [-0.16, 0.64, 38.56], [-2.82, 2.54, 38.56], [-5.57, 0.82, 38.56], [-7.94, 2.58, 38.56], [-4.78, 5.3, 36.96], [-7.36, 3.45, 36.96], [-10.09, 5.25, 36.96], [-2.18, 3.47, 36.96], [-5.43, 3.36, 36.96], [-8.09, 5.26, 36.96], [-0.3, 3.54, 36.96], [-2.67, 5.3, 36.96], [-10.05, 2.58, 35.36], [-2.09, 0.73, 35.36], [-4.82, 2.53, 35.36], [-7.45, 0.75, 35.36], [-0.16, 0.64, 35.36], [-2.82, 2.54, 35.36], [-5.57, 0.82, 35.36], [-7.94, 2.58, 35.36], [-4.78, 5.3, 33.77], [-7.36, 3.45, 33.77], [-10.09, 5.25, 33.77], [-2.18, 3.47, 33.77], [-5.43, 3.36, 33.77], [-8.09, 5.26, 33.77], [-0.3, 3.54, 33.77], [-2.67, 5.3, 33.77], [-10.05, 2.58, 32.17], [-2.09, 0.73, 32.17], [-4.82, 2.53, 32.17], [-7.45, 0.75, 32.17], [-0.16, 0.64, 32.17], [-2.82, 2.54, 32.17], [-5.57, 0.82, 32.17], [-7.94, 2.58, 32.17], [-4.78, 5.3, 30.57], [-7.37, 3.45, 30.59], [-10.08, 5.26, 30.58], [-2.17, 3.47, 30.58], [-5.44, 3.36, 30.59], [-8.09, 5.26, 30.59], [-0.28, 3.53, 30.55], [-2.68, 5.3, 30.59], [-10.07, 2.59, 28.9], [-2.09, 0.75, 29.02], [-4.83, 2.54, 29.0], [-7.46, 0.76, 29.02], [-0.17, 0.64, 29.0], [-2.81, 2.56, 29.0], [-5.56, 0.82, 28.97], [-7.98, 2.58, 29.03], [-4.77, 5.28, 27.37], [-7.43, 3.46, 27.43], [-10.09, 5.3, 27.38], [-2.19, 3.51, 27.38], [-5.51, 3.37, 27.44], [-8.09, 5.27, 27.41], [-0.29, 3.58, 27.26], [-2.68, 5.32, 27.42], [-10.09, 2.67, 25.57], [-2.05, 0.93, 26.02], [-4.86, 2.5, 25.94], [-7.35, 0.86, 26.01], [-0.2, 0.79, 25.92], [-2.98, 2.56, 25.93], [-5.51, 0.81, 25.79], [-8.08, 2.53, 25.97]], "relaxed_positions_A": [[-2.57, 0.33, 7.03], [-5.34, 3.05, 7.02], [-2.22, 2.55, 6.85], [-0.41, 5.27, 6.85], [-4.25, 1.64, 8.39], [-3.66, 4.36, 8.4], [-5.26, 0.01, 8.75], [-2.65, 2.73, 8.75], [-1.03, 3.81, 9.13], [-1.6, 1.09, 9.13], [-2.56, 5.14, 10.68], [-0.08, 2.42, 10.68], [-3.13, 2.89, 10.66], [-4.77, 0.17, 10.66], [-1.59, 1.1, 12.18], [-1.05, 3.82, 12.18], [-2.63, 2.72, 12.56], [-5.27, 0.0, 12.56], [-3.68, 4.34, 12.94], [-4.22, 1.62, 12.94], [-2.71, 0.3, 14.45], [-5.19, 3.02, 14.45], [-2.13, 2.55, 14.45], [-0.51, 5.27, 14.45], [-4.22, 1.62, 15.96], [-3.68, 4.34, 15.96], [-5.27, 0.0, 16.34], [-2.63, 2.72, 16.34], [-1.05, 3.82, 16.72], [-1.59, 1.1, 16.72], [-2.56, 5.15, 18.23], [-0.07, 2.43, 18.23], [-3.14, 2.89, 18.23], [-4.76, 0.17, 18.23], [-1.57, 1.11, 19.73], [-1.04, 3.83, 19.74], [-2.63, 2.72, 20.12], [-5.29, 5.45, 20.14], [-3.7, 4.34, 20.48], [-4.22, 1.62, 20.45], [-2.73, 0.31, 21.98], [-5.14, 3.06, 21.91], [-2.1, 2.54, 22.0], [-0.48, 5.3, 22.04], [-4.27, 1.61, 23.29], [-3.73, 4.33, 23.37], [-5.26, 0.03, 23.92], [-2.71, 2.77, 23.88], [-0.92, 3.62, 24.17], [-2.04, 0.73, 24.16], [-7.83, 0.33, 7.03], [-0.07, 3.05, 7.02], [-7.49, 2.55, 6.85], [-5.68, 5.27, 6.85], [-9.51, 1.64, 8.39], [-8.93, 4.36, 8.4], [-10.53, 0.01, 8.75], [-7.92, 2.73, 8.75], [-6.3, 3.81, 9.13], [-6.87, 1.09, 9.13], [-7.83, 5.14, 10.68], [-5.35, 2.42, 10.68], [-8.4, 2.89, 10.66], [-10.04, 0.17, 10.66], [-6.85, 1.1, 12.18], [-6.32, 3.82, 12.18], [-7.9, 2.72, 12.56], [0.0, 0.0, 12.56], [-8.95, 4.34, 12.94], [-9.49, 1.62, 12.94], [-7.98, 0.3, 14.45], [-10.46, 3.02, 14.45], [-7.39, 2.55, 14.45], [-5.78, 5.27, 14.45], [-9.49, 1.62, 15.96], [-8.95, 4.34, 15.96], [0.0, 0.0, 16.34], [-7.9, 2.72, 16.34], [-6.32, 3.82, 16.72], [-6.85, 1.1, 16.72], [-7.83, 5.15, 18.23], [-5.34, 2.43, 18.23], [-8.41, 2.89, 18.23], [-10.03, 0.17, 18.23], [-6.87, 1.11, 19.75], [-6.32, 3.82, 19.74], [-7.89, 2.72, 20.15], [-10.54, 0.01, 20.13], [-8.96, 4.33, 20.53], [-9.47, 1.62, 20.53], [-8.11, 0.3, 22.07], [-10.46, 3.06, 22.01], [-7.34, 2.58, 22.08], [-5.89, 5.22, 22.04], [-9.59, 1.69, 23.52], [-9.05, 4.22, 23.7], [-0.08, 0.03, 23.99], [-7.7, 2.78, 23.98], [-5.79, 3.45, 24.52], [-7.37, 0.62, 24.15], [-4.85, 5.37, 43.59], [-7.29, 3.65, 43.02], [-10.0, 5.08, 43.14], [-2.1, 3.7, 43.08], [-5.52, 3.49, 43.33], [-8.19, 5.22, 43.2], [-0.35, 3.56, 43.48], [-2.92, 5.29, 43.2], [-10.09, 2.54, 41.91], [-2.18, 0.76, 41.77], [-4.83, 2.59, 41.84], [-7.45, 0.77, 41.77], [-0.24, 0.62, 41.78], [-2.83, 2.57, 41.76], [-5.56, 0.85, 41.91], [-7.99, 2.57, 41.72], [-4.79, 5.32, 40.25], [-7.37, 3.46, 40.14], [-10.09, 5.25, 40.18], [-2.18, 3.48, 40.14], [-5.44, 3.37, 40.19], [-8.08, 5.27, 40.16], [-0.28, 3.52, 40.24], [-2.69, 5.31, 40.15], [-10.05, 2.58, 38.59], [-2.09, 0.72, 38.59], [-4.81, 2.53, 38.6], [-7.45, 0.74, 38.59], [-0.16, 0.64, 38.6], [-2.81, 2.54, 38.59], [-5.56, 0.82, 38.59], [-7.94, 2.58, 38.59], [-4.78, 5.3, 37.0], [-7.36, 3.45, 37.0], [-10.08, 5.25, 37.0], [-2.18, 3.46, 37.0], [-5.42, 3.36, 37.0], [-8.08, 5.26, 37.0], [-0.29, 3.54, 37.0], [-2.67, 5.3, 37.0], [-10.05, 2.58, 35.4], [-2.09, 0.72, 35.4], [-4.81, 2.53, 35.4], [-7.45, 0.74, 35.4], [-0.16, 0.64, 35.4], [-2.81, 2.54, 35.4], [-5.56, 0.82, 35.4], [-7.94, 2.58, 35.4], [-4.78, 5.3, 33.8], [-7.36, 3.45, 33.8], [-10.08, 5.25, 33.8], [-2.18, 3.46, 33.8], [-5.42, 3.36, 33.8], [-8.08, 5.26, 33.8], [-0.29, 3.54, 33.8], [-2.67, 5.3, 33.8], [-10.05, 2.58, 32.21], [-2.09, 0.72, 32.21], [-4.81, 2.53, 32.21], [-7.45, 0.74, 32.21], [-0.16, 0.64, 32.21], [-2.81, 2.54, 32.21], [-5.56, 0.82, 32.21], [-7.94, 2.58, 32.21], [-4.79, 5.3, 30.61], [-7.37, 3.45, 30.62], [-10.07, 5.26, 30.61], [-2.17, 3.46, 30.62], [-5.44, 3.36, 30.62], [-8.08, 5.26, 30.62], [-0.27, 3.53, 30.58], [-2.68, 5.3, 30.62], [-10.07, 2.59, 28.93], [-2.09, 0.74, 29.05], [-4.82, 2.54, 29.03], [-7.45, 0.75, 29.05], [-0.17, 0.64, 29.03], [-2.8, 2.56, 29.02], [-5.55, 0.82, 28.99], [-7.98, 2.58, 29.06], [-4.78, 5.28, 27.39], [-7.43, 3.45, 27.46], [-10.09, 5.3, 27.41], [-2.19, 3.5, 27.41], [-5.51, 3.37, 27.46], [-8.09, 5.26, 27.43], [-0.29, 3.57, 27.28], [-2.68, 5.32, 27.44], [-10.1, 2.66, 25.59], [-2.05, 0.92, 26.04], [-4.85, 2.5, 25.97], [-7.35, 0.86, 26.03], [-0.2, 0.78, 25.94], [-2.98, 2.56, 25.95], [-5.51, 0.81, 25.8], [-8.09, 2.53, 25.98]], "largest_force_eV_per_A": 0.072}, "run_times": ["structure search with the learned potential PET-MAD and D3 (196 atoms): 639 s on 16 vCPUs (AMD EPYC).", "r²SCAN+rVV10 potentials and edges of a bulk crystal in our DFT code, 2 runs (8 to 20 atoms): 4 to 5 s each on 16 vCPUs (AMD EPYC).", "HSE06 band edges of a bulk crystal in our DFT code, 2 runs (8 to 20 atoms): 8 to 13 s each on 16 vCPUs (AMD EPYC).", "r²SCAN+rVV10 relaxation of a slab in our DFT code, 5 runs (96 to 196 atoms): 73 to 1,373 s each on 16 vCPUs (Intel Xeon).", "r²SCAN+rVV10 single point of a slab in our DFT code, 5 runs (96 to 196 atoms): 46 to 143 s each on 16 vCPUs (Intel Xeon)."]}